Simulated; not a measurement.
{"formula": "Ti4Pt2O", "space_group": "Fd-3m", "property": "magnetic ground state among collinear orders", "method": {"name": "r²SCAN", "program": "dft", "known_error": "On metals with no moment on V to Ni or in an f shell in our tests, it told rightly whether a magnet has a net moment or is an antiferromagnet in 4 of 7, gave moments to 7 of 18 that have no magnetic order, and made weak magnets' moments several times too large. Its competing phases and elements may have used any of our builds. Put on one zero, their energies agreed within 0.13 meV per atom in nine of ten, but about one magnetic run in fifty ended in another state."}, "notes": ["The moments are spins alone, and a site's is that within a sphere whose radius is about 0.4 of its atom's shortest bond.", "A label such as Ti1 counts that element's sites, in the structure's order.", "The values with spin–orbit coupling rest on a further run, with no atom moved and the spins started along c. All the others leave it out.", "The polarisation is averaged over about 0.1 eV."], "caution": "Some of these results are doubtful; see the notes after them.", "structure": {"origin_choice": 2, "cell": {"a": 11.692}, "sites": [["Ti", "16c", 0, 0, 0], ["Ti", "48f", 0.4426, 0.125, 0.125], ["Pt", "32e", 0.2169, 0.2169, 0.2169], ["O", "16d", 0.5, 0.5, 0.5]], "relaxed_in": "r²SCAN", "starting_structure": "a guess, made by putting other elements into another crystal's structure, and relaxing or resizing it with learned potentials"}, "values": {"magnetic_order": "ferromagnetic", "kind_of_order_is_decided_in_this_method": false, "net_moment_μB_per_formula_unit": 0.97, "magnetisation_T": 0.11, "site_moments_μB": {"Ti1": 0.11, "Ti2": 0.17, "Pt": 0.04}, "spin_polarisation_at_fermi_level_percent": 82, "with_spin_orbit": {"sizes_of_spin_moments_μB": {"Ti": 0.15}, "net_spin_moment_μB_per_formula_unit": 0.89}, "without_it_on_the_same_k_points": {"sizes_of_spin_moments_μB": {"Ti": 0.15}, "net_spin_moment_μB_per_formula_unit": 0.9}, "list_of_orders": [{"order": "parallel spins", "energy_meV_per_magnetic_atom": 0}, {"order": "spins opposed in none of the Ti2–Ti2 pairs at 3.02 Å, all at 3.13 Å, none at 4.26 Å and all at 4.35 Å", "energy_meV_per_magnetic_atom": 2.3}, {"order": "spins opposed in all of the Ti2–Ti2 pairs at 3.02 Å, none at 3.13 Å, none at 4.26 Å and all at 4.35 Å (0.2 μB on only half of the Ti)", "energy_meV_per_magnetic_atom": 4.6}, {"order": "spins opposed in all of the Ti2–Ti2 pairs at 4.26 Å and none at 4.35 Å (0.3 μB on only 1/4 of the Ti)", "energy_meV_per_magnetic_atom": 4.9}]}, "ground_state": {"method": "r²SCAN", "program": "dft", "energy_above_hull_meV_per_atom": 0}, "notes_on_the_results": {"notes": ["By their coarse meshes of k-points, the list's energies can be several meV off.", "The magnetic order is undecided, since the lowest states are too close to rank with confidence. One of them has opposed spins and no net moment, and the values are for another. The pairs that O bridges at over 140° are Ti–O–Ti at 4.35 Å (180°). DFT often gives a metal weak moments that the real one lacks, so this one's may not be real.", "This is the lowest state found from 25 collinear starts. The list's distances and energies, per Ti, are from rougher runs with fewer k-points, on the structure relaxed from parallel spins. With the two compared states relaxed and with the full k-points, the best other state lies 1.2 meV per Ti higher. The list leaves out further states, from +5.3 up."]}}